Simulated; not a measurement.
{"formula": "Y5AsTe5", "space_group": "C2/m", "property": "Bader charges", "method": {"name": "r²SCAN+rVV10, with Bader's analysis of the density", "program": "our DFT code", "known_error": "In our tests on over 100 crystals, our DFT code's and VASP's mean charges of an element differed by 0.01 e in the median, and by about 0.3 e at most, in perchlorates, where our DFT code's match a calculation with all the electrons."}, "notes": ["Sites are numbered by element in the order of the structure's list, and are given only where an element's atoms differ by 0.05 e or more.", "A Bader charge is not an oxidation state: in a salt it's usually smaller, and in an alloy it also counts how the atoms share the space.", "Our own script averages the atoms' charges, and gives any maximum of the density on a bond between two like atoms of a non-metal or metalloid to those atoms.", "Electrons between the atoms, as in an electride, count as an atom's unless the density has a maximum there.", "The values leave out spin–orbit coupling."], "values": {"mean_charges_e": {"Y": 1.76, "As": -2.0, "Te": -1.36}, "charges_of_unlike_sites_e": {"Te1": -1.29, "Te2": -1.37, "Te3": -1.39}, "mean_basin_volumes_Å3": {"Y": 16.5, "As": 35.9, "Te": 42.9}}, "structure": {"cell": {"a": 13.554, "b": 6.076, "c": 8.534, "beta": 108.67}, "sites": [["Y", "2a", 0, 0, 0], ["Y", "4i", 0.3424, 0, 0.16], ["Y", "4i", 0.3438, 0, 0.6815], ["As", "2b", 0, 0.5, 0], ["Te", "2d", 0, 0.5, 0.5], ["Te", "4i", 0.1694, 0, 0.337], ["Te", "4i", 0.1635, 0, 0.824]], "relaxed_in": "r²SCAN+rVV10", "starting_structure": "a guess, made by putting other elements into a known structure and scaling its cell"}, "ground_state": {"method": "r²SCAN+rVV10", "program": "our DFT code", "energy_above_hull_meV_per_atom": 17, "magnetic_order": "none"}, "run_times": {"this_property": ["Our DFT code, r²SCAN+rVV10 single point with Bader charges (11 atoms, 288 k-points): 21 s on 16 vCPUs (Intel Xeon)."]}}